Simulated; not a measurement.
{"subject": "Diffusion of the Ni interstitial along the coincidence interface of NiAl(110) with N-terminated wurtzite AlN(000-1)", "series": ["Interstitials diffusing along the coincidence interface of NiAl(110) with N-terminated wurtzite AlN(000-1), in which the moving element changes", "Diffusion of the Ni interstitial along interfaces of NiAl (CsCl type), in which the liner or cap changes"], "method": "Plane-wave PAW r²SCAN, at a cutoff of 510 eV, with no spin–orbit coupling, zero-point energy, tunnelling or entropy. The periodic cell has 196 sites and one defect, 8.1 Å from its images. Its size is fixed, as are the atoms at its second interface, 14.2 Å away through the NiAl and 10.3 Å on the other side. The perfect crystal's cell has 128 sites, and meshes that are about as dense. A learned potential proposed the defect's forms and the hops between them, some of several atoms at once, from 4.5 Å into the NiAl, where heights are negative, to 1.0 Å beyond the interface. An optimiser of ours then relaxed on r²SCAN's forces the forms that might be lowest, and the forms and saddles of the lowest routes, aiming at 0.03 eV/Å, on 4 k-points and with a Gaussian smearing of 0.25 eV. Those runs had no spin. Hops in which atoms pass from site to site in a ring round the cell, or that take an antisite about half its width from the rest of the defect, were left out. Each relaxed hop was traced from end to end, in steps that move no atom by more than about 1 Å, so a short one may have no points but its ends and its top. No frequencies were calculated. Each energy is a single point on 26 k-points, with a search for lower electronic states, extrapolated from a smearing of 0.15 eV. There the program solves a few k-points and interpolates to the rest, and the search's trials take a coarser mesh. The other methods are such single points on r²SCAN's deciding structures, on 26 k-points, scaled to their own volume of NiAl: PBEsol (480 eV, lengths × 0.9993) and RPBE (480 eV, lengths × 1.0186). Lengths, charges and moments are r²SCAN's. A route is a chain of hops that carries the defect on without end, at least partly along the named direction, and its migration barrier is its highest point over that defect's lowest form. Forms with Ni on the other element's site, beside an extra atom of that, were sought too, and a barrier counts from one if it's lowest. Hops to them weren't sought systematically, though any that turned up count, and that atom wasn't followed away. The clean interface has the crystal's composition, and a strongly bound defect may mean that a real one doesn't. Each migration barrier counts from the lowest state in its own cell, so where the interface binds the mover it can have a higher one than the crystal and still carry more.", "known_errors": "In random cases without a gap, a second search, twice as hard and on another potential, changed the easiest direction's value by 0.03 eV on average (2% of the mean value), and by over 0.1 eV in 4 of 32, and the other direction's by 0.02 eV on average (1% of the mean value), and by over 0.1 eV in 3 of 32. In tests, mostly of metals' grain boundaries, a new search in a cell of about twice the area changed the easiest direction's value by 0.15 eV on average (8% of the mean value), and by over 0.1 eV in 7 of 12, and the other direction's by 0.13 eV on average (6% of the mean value), and by over 0.1 eV in 3 of 11. One ordered boundary or interface at 0 K isn't a real one, which is more disordered and has many routes.", "lab_check": "This sort missed its lab check, of activation energies along wires' interfaces. Differences between liners or caps were off by 0.39 eV, or 128% of their measured size. Real liners and caps are often amorphous, and ours are crystals.", "clean_interface": {"method": "r²SCAN", "surface_cells_of_wire_and_partner": [8, 11], "angle_between_their_shortest_lattice_vectors_deg": 12.4, "wire_strain_percent": 0, "partner_principal_strains_percent": [3.7, -2.7], "wire_thickness_A": 14.2, "partner_thickness_A": 10.3, "wire_atoms_in_a_full_layer": 16, "wire_atoms_added_at_the_interface": -4, "wires_outer_layers": [{"atoms": 12, "spacing_from_the_partners_first_layer_A": 1.84}], "pairs_across_the_interface": {"Al-Al": {"shortest_A": 2.65, "within_2.9_A": {"pairs_per_nm2": 6.5, "mean_A": 2.77}}, "Al-N": {"shortest_A": 1.88, "within_2.3_A": {"pairs_per_nm2": 7.5, "mean_A": 1.94}}, "Ni-Al": {"shortest_A": 2.72, "within_2.94_A": {"pairs_per_nm2": 5.4, "mean_A": 2.83}}, "Ni-N": {"shortest_A": 1.98, "within_2.34_A": {"pairs_per_nm2": 5.4, "mean_A": 2.03}}}, "work_of_separation_J_m2": 3.96, "parted_face": "The faces keep the interface's own arrangement or number of atoms, so they aren't both perfect.", "work_of_adhesion_against_a_perfect_face_J_m2": 3.44, "work_of_parting_one_layer_within_the_wire_J_m2": 3.42, "found_by": "learned potentials' searches over translations and the number of the wire's formula units, with the lowest forms relaxed in r²SCAN. The orientation and termination were chosen, and the interface was kept sharp.", "antisites": "The clean interface already has Ni on a site of the crystal's Al (2.8 Å from the plane). Sites here are named by their atoms in the clean cell. So a guest or vacancy in such an atom's place is really on the other sublattice, and its binding includes that antisite's removal, while the other element in its place restores the crystal's order."}, "doubts": ["Some of these results are doubtful; see the notes after them."], "in_the_perfect_crystal": [{"defect": "the Ni interstitial", "searched": {"PET-MAD": {"starts": 82, "forms": 2, "paths": 184}, "r²SCAN": {"forms": 2, "paths": 3, "further_tops_looked_at": 8}}, "forms": [{"form": "A", "atoms_between_sites": ["Ni", "Ni"], "Ni_atom_farthest_off_a_site": {"neighbours_A": {"Ni": [2.08, 2.38, 2.39], "Al": [2.13, 2.13, 2.6, 2.6, 2.61, 2.61]}, "next_atom_beyond_those_A": 2.91, "Voronoi_volume_A3": 10.3, "from_the_nearest_Ni_site_A": 1.04, "Bader_charge_e": -1.79}, "host_atoms_well_off_their_sites": 2, "over_the_lowest_form_eV": {"r²SCAN": 0.0}}, {"form": "B", "atoms_between_sites": ["Al", "Ni"], "Ni_atom_farthest_off_a_site": {"neighbours_A": {"Al": [2.05, 2.27, 2.27], "Ni": [2.15, 2.15]}, "next_atom_beyond_those_A": 2.66, "Voronoi_volume_A3": 10.3, "from_the_nearest_Ni_site_A": 1.6}, "host_atoms_well_off_their_sites": 1, "over_the_lowest_form_eV": {"r²SCAN": 0.22}}], "main_hops": [{"hop": 1, "between_forms": ["A", "B"], "atoms_that_move_A": [["Ni", 0.89]], "Ni_at_the_top": {"neighbours_A": {"Al": [2.05, 2.27, 2.27], "Ni": [2.15, 2.15]}, "next_atom_beyond_those_A": 2.66, "Voronoi_volume_A3": 10.3}, "top": "Its higher end, as no barrier was found between the two.", "top_over_its_two_ends_eV": {"r²SCAN": [0.22, 0.0]}, "top_over_the_lowest_form_eV": {"r²SCAN": 0.22}}], "lowest_route_in_any_direction": {"hops_in_a_repeat": 4, "repeat_A": 5.73, "highest_hop": 1, "migration_barrier_eV": {"r²SCAN": 0.22, "PBEsol": 0.2, "RPBE": 0.18}}}], "at_the_interface": [{"defect": "the Ni interstitial", "searched": {"PET-MAD": {"starts": 378, "forms": 33, "paths": 237}, "r²SCAN": {"forms": 14, "paths": 13, "further_tops_looked_at": 9}}, "forms": [{"form": "A", "atoms_between_sites": ["Ni"], "Ni_atom_farthest_off_a_site": {"height_A": -1.12, "neighbours_A": {"N": [2.17], "Al": [2.37, 2.47, 2.53, 2.6, 2.75], "Ni": [2.43, 2.44, 2.59]}, "next_atom_beyond_those_A": 2.95, "Voronoi_volume_A3": 13.8, "from_the_nearest_Ni_site_A": 2.35, "Bader_charge_e": -0.61}, "host_atoms_well_off_their_sites": 1, "over_the_lowest_form_eV": {"r²SCAN": 0.0}}, {"form": "B", "atoms_between_sites": ["Ni"], "Ni_atom_farthest_off_a_site": {"height_A": -1.16, "neighbours_A": {"Al": [2.28, 2.31, 2.38, 2.51, 2.62, 2.65], "N": [2.36], "Ni": [2.5, 2.53, 2.81]}, "next_atom_beyond_those_A": 2.93, "Voronoi_volume_A3": 12.7, "from_the_nearest_Ni_site_A": 2.39, "Bader_charge_e": -1.5}, "host_atoms_well_off_their_sites": 1, "over_the_lowest_form_eV": {"r²SCAN": 0.04}}, {"form": "C", "antisites": ["Ni on Al"], "atoms_between_sites": ["Al"], "Ni_atom_farthest_off_a_site": {"height_A": -2.88, "neighbours_A": {"Al": [2.27, 2.55, 2.67, 2.73, 2.78, 2.9], "Ni": [2.39, 2.46, 2.49, 2.51, 2.54, 2.55]}, "next_atom_beyond_those_A": 3.72, "Voronoi_volume_A3": 12.0, "from_the_nearest_Ni_site_A": 2.29, "Bader_charge_e": -0.88}, "host_atoms_well_off_their_sites": 2, "over_the_lowest_form_eV": {"r²SCAN": 0.07}}, {"form": "D", "atoms_between_sites": ["Ni"], "Ni_atom_farthest_off_a_site": {"height_A": -1.17, "neighbours_A": {"N": [2.26], "Al": [2.28, 2.32, 2.37, 2.39, 2.48, 2.7], "Ni": [2.58, 2.76, 2.83]}, "next_atom_beyond_those_A": 3.08, "Voronoi_volume_A3": 12.8, "from_the_nearest_Ni_site_A": 2.56, "Bader_charge_e": -1.71}, "host_atoms_well_off_their_sites": 1, "over_the_lowest_form_eV": {"r²SCAN": 0.13}}, {"form": "E", "atoms_between_sites": ["Ni"], "Ni_atom_farthest_off_a_site": {"height_A": -1.12, "neighbours_A": {"Al": [2.24, 2.33, 2.47, 2.57], "Ni": [2.4, 2.43, 2.63, 2.83], "N": [2.71, 2.75, 2.79]}, "next_atom_beyond_those_A": 3.04, "Voronoi_volume_A3": 12.7, "from_the_nearest_Ni_site_A": 2.35}, "host_atoms_well_off_their_sites": 1, "over_the_lowest_form_eV": {"r²SCAN": 0.39}}, {"form": "F", "atoms_between_sites": ["Al", "Ni"], "Ni_atom_farthest_off_a_site": {"height_A": -1.19, "neighbours_A": {"Ni": [2.32, 2.37, 2.43, 2.45, 2.7], "Al": [2.42, 2.45, 2.83], "N": [2.7, 2.77, 2.87]}, "next_atom_beyond_those_A": 3.01, "Voronoi_volume_A3": 13.1, "from_the_nearest_Ni_site_A": 2.01, "Bader_charge_e": -0.45}, "host_atoms_well_off_their_sites": 2, "over_the_lowest_form_eV": {"r²SCAN": 0.43}}, {"form": "G", "antisites": ["Ni on Al"], "atoms_between_sites": ["Al", "Al"], "Ni_atom_farthest_off_a_site": {"height_A": -2.76, "neighbours_A": {"Ni": [2.44, 2.47, 2.48, 2.52, 2.59, 2.6, 2.65], "Al": [2.48, 2.6, 2.61, 2.83, 2.9, 3.09]}, "next_atom_beyond_those_A": 3.62, "Voronoi_volume_A3": 12.4, "from_the_nearest_Ni_site_A": 2.36}, "host_atoms_well_off_their_sites": 2, "over_the_lowest_form_eV": {"r²SCAN": 0.5}}, {"form": "H", "antisites": ["Ni on Al"], "atoms_between_sites": ["Al", "Al"], "Ni_atom_farthest_off_a_site": {"height_A": -0.95, "neighbours_A": {"N": [1.97], "Al": [2.35, 2.68], "Ni": [2.47, 2.57]}, "next_atom_beyond_those_A": 2.7, "Voronoi_volume_A3": 14.9, "from_the_nearest_Ni_site_A": 2.34, "Bader_charge_e": -0.4}, "host_atoms_well_off_their_sites": 2, "over_the_lowest_form_eV": {"r²SCAN": 0.66}}, {"form": "I", "atoms_between_sites": ["Al", "Ni"], "Ni_atom_farthest_off_a_site": {"height_A": -0.98, "neighbours_A": {"N": [2.16, 2.74], "Ni": [2.28, 2.41, 2.49], "Al": [2.41, 2.47, 2.57, 2.6, 2.76]}, "next_atom_beyond_those_A": 3.1, "Voronoi_volume_A3": 12.6, "from_the_nearest_Ni_site_A": 1.67}, "host_atoms_well_off_their_sites": 2, "over_the_lowest_form_eV": {"r²SCAN": 0.85}}, {"form": "J", "antisites": ["Ni on Al"], "atoms_between_sites": ["Al"], "Ni_atom_farthest_off_a_site": {"height_A": -0.93, "neighbours_A": {"N": [2.0], "Ni": [2.39, 2.65, 2.72], "Al": [2.42, 2.56, 2.7]}, "next_atom_beyond_those_A": 2.76, "Voronoi_volume_A3": 13.6, "from_the_nearest_Ni_site_A": 2.34, "moment_muB": 0.35}, "host_atoms_well_off_their_sites": 2, "over_the_lowest_form_eV": {"r²SCAN": 0.93}}, {"form": "K", "antisites": ["Ni on Al"], "atoms_between_sites": ["Al", "Ni"], "Ni_atom_farthest_off_a_site": {"height_A": -0.92, "neighbours_A": {"N": [2.06], "Al": [2.21, 2.4, 2.58], "Ni": [2.39, 2.41, 2.55, 2.65]}, "next_atom_beyond_those_A": 2.76, "Voronoi_volume_A3": 11.6, "from_the_nearest_Ni_site_A": 2.11, "Bader_charge_e": -0.73}, "host_atoms_well_off_their_sites": 3, "over_the_lowest_form_eV": {"r²SCAN": 1.86}}], "main_hops": [{"hop": 1, "between_forms": ["A", "D"], "atoms_that_move_A": [["Ni", 2.56]], "Ni_at_the_top": {"height_A": -0.9, "neighbours_A": {"N": [2.23, 2.41], "Al": [2.34, 2.36, 2.42, 2.72], "Ni": [2.52]}, "next_atom_beyond_those_A": 2.96, "Voronoi_volume_A3": 14.4, "Bader_charge_e": -0.72}, "top_over_its_two_ends_eV": {"r²SCAN": [0.53, 0.4]}, "top_over_the_lowest_form_eV": {"r²SCAN": 0.53}}, {"hop": 2, "between_forms": ["A", "E"], "atoms_that_move_A": [["Ni", 2.16]], "Ni_at_the_top": {"height_A": -0.96, "neighbours_A": {"N": [2.19, 2.65], "Al": [2.29, 2.29, 2.54, 2.77], "Ni": [2.4, 2.56, 2.67]}, "next_atom_beyond_those_A": 3.05, "Voronoi_volume_A3": 13.2}, "top_over_its_two_ends_eV": {"r²SCAN": [0.54, 0.15]}, "top_over_the_lowest_form_eV": {"r²SCAN": 0.54}}, {"hop": 3, "between_forms": ["B", "F"], "atoms_that_move_A": [["Ni", 2.56], ["Al", 1.59]], "Ni_at_the_top": {"height_A": -0.99, "neighbours_A": {"Al": [2.3, 2.32, 2.54], "N": [2.31, 2.43], "Ni": [2.34, 2.47]}, "next_atom_beyond_those_A": 2.95, "Voronoi_volume_A3": 14.1, "Bader_charge_e": -0.51}, "top_over_its_two_ends_eV": {"r²SCAN": [1.02, 0.63]}, "top_over_the_lowest_form_eV": {"r²SCAN": 1.06}}, {"hop": 4, "between_forms": ["E", "I"], "atoms_that_move_A": [["Ni", 1.81], ["Al", 1.62]], "Ni_at_the_top": {"height_A": -0.92, "neighbours_A": {"N": [2.04], "Ni": [2.24, 2.42], "Al": [2.31, 2.31, 2.42, 2.54]}, "next_atom_beyond_those_A": 2.76, "Voronoi_volume_A3": 12.3, "Bader_charge_e": -1.11}, "top_over_its_two_ends_eV": {"r²SCAN": [0.7, 0.24]}, "top_over_the_lowest_form_eV": {"r²SCAN": 1.09}}, {"hop": 5, "between_forms": ["J", "D"], "atoms_that_move_A": [["Al", 2.57], ["Ni", 1.63]], "Al_at_the_top": {"height_A": -0.99, "neighbours_A": {"N": [2.06], "Ni": [2.25, 2.29, 2.38], "Al": [2.61]}, "next_atom_beyond_those_A": 2.77, "Voronoi_volume_A3": 14.3}, "top_over_its_two_ends_eV": {"r²SCAN": [0.3, 1.1]}, "top_over_the_lowest_form_eV": {"r²SCAN": 1.23}}, {"hop": 6, "between_forms": ["D", "I"], "atoms_that_move_A": [["Ni", 3.3], ["Al", 1.42], ["Al", 0.83], ["Ni", 0.8]], "Ni_at_the_top": {"height_A": -1.1, "neighbours_A": {"N": [2.23], "Al": [2.28, 2.31, 2.37], "Ni": [2.38]}, "next_atom_beyond_those_A": 2.65, "Voronoi_volume_A3": 13.5}, "top_over_its_two_ends_eV": {"r²SCAN": [1.24, 0.52]}, "top_over_the_lowest_form_eV": {"r²SCAN": 1.37}}, {"hop": 7, "between_forms": ["F", "K"], "atoms_that_move_A": [["Ni", 2.38], ["Ni", 2.0], ["Al", 1.67], ["Ni", 1.45], ["Al", 1.05]], "Ni_at_the_top": {"height_A": -0.88, "neighbours_A": {"N": [2.12], "Al": [2.2, 2.27, 2.59], "Ni": [2.37, 2.43, 2.5, 2.62]}, "next_atom_beyond_those_A": 2.79, "Voronoi_volume_A3": 11.6, "Bader_charge_e": -0.93}, "top_over_its_two_ends_eV": {"r²SCAN": [1.59, 0.15]}, "top_over_the_lowest_form_eV": {"r²SCAN": 2.02}}, {"hop": 8, "between_forms": ["J", "K"], "atoms_that_move_A": [["Ni", 2.44], ["Al", 2.34], ["Ni", 2.07], ["Al", 1.68], ["Ni", 1.16], ["Al", 1.1]], "Ni_at_the_top": {"height_A": -0.8, "neighbours_A": {"N": [1.94], "Ni": [2.29, 2.54, 2.57], "Al": [2.33, 2.35, 2.37]}, "next_atom_beyond_those_A": 2.78, "Voronoi_volume_A3": 11.1, "Bader_charge_e": -1.01}, "top_over_its_two_ends_eV": {"r²SCAN": [1.15, 0.22]}, "top_over_the_lowest_form_eV": {"r²SCAN": 2.08}}], "lowest_route_along_[001]": {"hops_in_a_repeat": 6, "repeat_A": {"[001]": 11.45, "[1-10]": 0.0}, "highest_hop": 8, "migration_barrier_eV": {"r²SCAN": 2.08, "PBEsol": 2.05, "RPBE": 1.82}}, "lowest_route_along_[1-10]": {"hops_in_a_repeat": 4, "repeat_A": {"[001]": 0.0, "[1-10]": 8.1}, "highest_hop": 6, "migration_barrier_eV": {"r²SCAN": 1.37, "PBEsol": 1.45, "RPBE": 1.13}}}], "result": {"in the perfect crystal": {"migration_barrier_eV": {"r²SCAN": 0.22, "PBEsol": 0.2, "RPBE": 0.18}}, "along [001]": {"migration_barrier_eV": {"r²SCAN": 2.08, "PBEsol": 2.05, "RPBE": 1.82}}, "along [1-10]": {"migration_barrier_eV": {"r²SCAN": 1.37, "PBEsol": 1.45, "RPBE": 1.13}}, "segregation_energy_eV_negative_if_bound": {"r²SCAN": -3.43, "PBEsol": -3.42, "RPBE": -3.04}, "easiest_top_over_the_lowest_state_in_the_perfect_crystal_eV": {"r²SCAN": -2.06, "PBEsol": -1.97, "RPBE": -1.9}, "easiest_direction_less_the_perfect_crystal_eV": {"r²SCAN": 1.15, "PBEsol": 1.25, "RPBE": 0.95}, "agreement": "The methods agree on the sign. In r²SCAN, PBEsol and RPBE the migration barrier is higher along the interface. They span 0.30 eV, or 24% of the largest.", "with_the_segregation_energy_counted": {"about": "That difference plus the segregation energy is the change in the activation energy of the flux that this defect carries, while it's dilute and in equilibrium with the perfect crystal. A strongly bound one soon fills its sites, and then gains less. Another defect may carry more.", "easiest_direction_less_the_perfect_crystal_eV": {"r²SCAN": -2.28, "PBEsol": -2.17, "RPBE": -2.08}, "agreement": "The methods agree on the sign. In r²SCAN, PBEsol and RPBE that flux has a lower activation energy along the interface. They span 0.20 eV, or 9% of the largest."}, "log10_rates": {"about": "The common logarithm of (kT/h) exp(−E/kT), per second, with that migration barrier as E. The prefactor is assumed, and entropies and correlation are left out, so it may be off by a few powers of ten. It's for a defect that is already there.", "at_100_C": {"easiest direction": {"r²SCAN": -5.6, "PBEsol": -6.7, "RPBE": -2.4, "spread": 4.3}, "perfect crystal": {"r²SCAN": 9.9, "PBEsol": 10.2, "RPBE": 10.5, "spread": 0.6}}, "at_400_C": {"easiest direction": {"r²SCAN": 2.9, "PBEsol": 2.3, "RPBE": 4.7, "spread": 2.4}, "perfect crystal": {"r²SCAN": 11.5, "PBEsol": 11.6, "RPBE": 11.8, "spread": 0.3}}}}, "structures": {"of": "the Ni interstitial, at the interface, relaxed in r²SCAN", "cell_A": [[0.0, 8.0993, 0.0], [-11.4542, 0.0, 0.0], [0.2327, -0.3445, 24.4566]], "interface_at_z_A": 12.23, "symbols": "Al Al Al Al Al Al Al Al N N N N N N N N N N N Al Al Al Al Al Al Al Al Al Al Al Ni Ni Ni Ni Ni Ni Ni Ni Al Al Al Al Al Al Al Al Al Al Al Al Al Al Al Al Al Al Al Al Al Al Al Al Al Al Al Al Al Al Al Al Al Al Al Al Al Al Al Al Al Al Al Al Al Al N N N N N N N N N N N Al Al Al Al Al Al Al Al Al Al Al N N N N N N N N N N N Al Al Al Al Al Al Al Al Al Al Al N N N N N N N N N N N Al Al Al Al Al Al Al Al Al Al Al Ni Ni Ni Ni Ni Ni Ni Ni Ni Ni Ni Ni Ni Ni Ni Ni Ni Ni Ni Ni Ni Ni Ni Ni Ni Ni Ni Ni Ni Ni Ni Ni Ni Ni Ni Ni Ni Ni Ni Ni Ni Ni Ni Ni Ni Ni Ni", "lowest_form_A": [[6.52, -6.47, 23.68], [6.48, -2.45, 23.76], [9.36, -6.48, 23.72], [9.36, -2.44, 23.8], [0.75, -6.5, 23.74], [0.78, -2.43, 23.79], [3.63, -6.49, 23.71], [3.64, -2.44, 23.75], [10.0, -6.96, 20.65], [6.87, -6.23, 20.62], [3.76, -5.52, 20.57], [0.62, -4.78, 20.55], [8.94, -4.02, 20.59], [5.83, -3.27, 20.62], [2.74, -2.56, 20.61], [11.07, -1.82, 20.6], [7.9, -1.08, 20.56], [4.77, -0.34, 20.54], [1.67, -7.69, 20.62], [8.25, -7.44, 21.22], [5.12, -6.71, 21.16], [2.01, -5.92, 21.19], [10.34, -5.18, 21.24], [7.21, -4.47, 21.28], [4.11, -3.79, 21.26], [1.0, -3.06, 21.16], [9.3, -2.25, 21.09], [6.15, -1.49, 21.16], [3.05, -0.79, 21.26], [11.4, -8.18, 21.29], [5.09, -0.4, 23.45], [5.02, -4.46, 23.68], [7.93, -0.39, 23.56], [7.87, -4.44, 23.73], [10.82, -0.41, 23.74], [10.77, -4.47, 23.66], [2.26, -0.44, 23.71], [2.19, -4.51, 23.53], [6.24, -4.12, 1.27], [6.24, -0.06, 1.18], [9.11, -4.12, 1.26], [9.08, -0.07, 1.23], [0.54, -4.13, 1.23], [0.54, -0.08, 1.27], [3.37, -4.13, 1.23], [3.42, -0.07, 1.22], [6.24, -2.1, 3.32], [6.25, -6.15, 3.28], [9.1, -2.1, 3.31], [9.09, -6.15, 3.29], [0.51, -2.11, 3.32], [0.5, -6.15, 3.27], [3.38, -2.1, 3.33], [3.38, -6.15, 3.27], [6.24, -8.19, 5.32], [6.24, -4.13, 5.34], [9.07, -8.18, 5.31], [9.1, -4.13, 5.36], [0.49, -8.18, 5.3], [0.49, -4.13, 5.31], [3.39, -0.09, 5.29], [3.35, -4.13, 5.3], [6.22, -6.15, 7.32], [6.23, -2.1, 7.38], [9.06, -6.16, 7.37], [9.1, -2.12, 7.41], [0.44, -6.14, 7.27], [0.5, -2.16, 7.41], [3.37, -6.16, 7.19], [3.35, -2.11, 7.34], [6.12, -4.08, 9.38], [6.17, -8.16, 9.37], [9.06, -4.17, 9.39], [9.17, -8.22, 9.37], [3.36, -1.6, 11.32], [0.55, -8.19, 9.32], [3.15, -4.14, 9.44], [3.35, -8.02, 9.3], [6.22, -2.01, 11.36], [5.7, -6.15, 11.32], [9.18, -2.21, 11.41], [8.97, -6.25, 11.45], [0.82, -6.04, 11.18], [0.73, -2.78, 11.28], [8.32, -7.33, 13.1], [5.25, -6.66, 13.12], [1.97, -5.95, 12.91], [10.33, -5.17, 13.2], [7.26, -4.43, 13.29], [4.12, -3.7, 13.24], [0.99, -2.92, 13.16], [9.32, -2.21, 13.29], [6.21, -1.52, 13.21], [3.13, -0.84, 13.05], [11.39, -8.13, 13.17], [10.09, -6.95, 13.79], [6.95, -6.18, 13.8], [3.78, -5.47, 13.6], [0.64, -4.7, 13.68], [8.98, -3.97, 13.79], [5.86, -3.29, 13.79], [2.75, -2.56, 13.79], [11.06, -1.75, 13.78], [7.95, -1.0, 13.75], [4.85, -0.31, 13.68], [1.71, -7.72, 13.59], [10.03, -6.96, 15.66], [6.91, -6.23, 15.67], [3.77, -5.51, 15.55], [0.67, -4.76, 15.59], [8.99, -4.01, 15.69], [5.86, -3.28, 15.68], [2.73, -2.54, 15.65], [11.08, -1.8, 15.67], [7.94, -1.04, 15.65], [4.81, -0.33, 15.59], [1.71, -7.7, 15.53], [8.29, -7.4, 16.26], [5.15, -6.68, 16.19], [2.04, -5.96, 16.17], [10.37, -5.2, 16.22], [7.24, -4.46, 16.24], [4.11, -3.75, 16.2], [0.99, -3.0, 16.22], [9.32, -2.24, 16.23], [6.19, -1.51, 16.21], [3.07, -0.78, 16.19], [11.43, -8.14, 16.21], [8.27, -7.38, 18.14], [5.14, -6.65, 18.09], [2.02, -5.94, 18.07], [10.35, -5.19, 18.11], [7.22, -4.44, 18.13], [4.1, -3.72, 18.1], [0.99, -2.98, 18.12], [9.31, -2.23, 18.13], [6.17, -1.5, 18.1], [3.04, -0.76, 18.09], [11.4, -8.12, 18.12], [10.02, -6.94, 18.73], [6.88, -6.2, 18.71], [3.76, -5.48, 18.67], [0.64, -4.75, 18.67], [8.96, -4.0, 18.69], [5.84, -3.26, 18.7], [2.74, -2.52, 18.7], [11.07, -1.78, 18.69], [7.92, -1.04, 18.67], [4.79, -0.31, 18.66], [1.68, -7.68, 18.72], [4.82, -6.13, 1.26], [4.81, -2.11, 1.34], [7.66, -6.12, 1.29], [7.65, -2.09, 1.3], [10.53, -6.15, 1.29], [10.56, -2.09, 1.3], [1.97, -6.17, 1.26], [1.99, -2.1, 1.33], [4.81, -4.12, 3.31], [4.83, -0.08, 3.25], [7.67, -4.12, 3.32], [7.66, -0.08, 3.26], [10.53, -4.13, 3.28], [10.52, -0.08, 3.27], [1.94, -4.13, 3.26], [1.95, -0.08, 3.29], [4.82, -2.13, 5.35], [4.83, -6.16, 5.24], [7.68, -2.12, 5.34], [7.67, -6.15, 5.31], [10.51, -2.1, 5.35], [10.49, -6.16, 5.28], [1.91, -2.1, 5.35], [1.92, -6.17, 5.25], [4.81, -8.21, 7.34], [4.76, -4.12, 7.35], [7.67, -8.18, 7.38], [7.64, -4.12, 7.4], [10.51, -8.18, 7.31], [10.51, -4.14, 7.41], [1.91, -8.2, 7.29], [1.93, -4.15, 7.3], [3.19, -5.96, 11.11], [4.7, -2.02, 9.4], [7.53, -6.16, 9.45], [7.67, -2.09, 9.47], [10.54, -6.22, 9.37], [10.62, -2.17, 9.51], [1.9, -6.19, 9.05], [1.98, -2.0, 9.42], [4.57, -3.77, 11.31], [7.48, -4.27, 11.31], [7.73, -8.2, 11.2], [10.45, -4.47, 11.26], [10.76, -8.1, 11.28], [0.57, -4.2, 9.38], [-6.76, 2.04, 9.21]], "top_of_the_easiest_route_A": [[6.52, -6.47, 23.68], [6.48, -2.45, 23.76], [9.36, -6.48, 23.72], [9.36, -2.44, 23.8], [0.75, -6.5, 23.74], [0.78, -2.43, 23.79], [3.63, -6.49, 23.71], [3.64, -2.44, 23.75], [10.0, -6.96, 20.65], [6.87, -6.23, 20.62], [3.76, -5.52, 20.57], [0.62, -4.78, 20.55], [8.94, -4.02, 20.59], [5.83, -3.27, 20.62], [2.74, -2.56, 20.61], [11.07, -1.82, 20.6], [7.9, -1.08, 20.56], [4.77, -0.34, 20.54], [1.67, -7.69, 20.62], [8.25, -7.44, 21.22], [5.12, -6.71, 21.16], [2.01, -5.92, 21.19], [10.34, -5.18, 21.24], [7.21, -4.47, 21.28], [4.11, -3.79, 21.26], [1.0, -3.06, 21.16], [9.3, -2.25, 21.09], [6.15, -1.49, 21.16], [3.05, -0.79, 21.26], [11.4, -8.18, 21.29], [5.09, -0.4, 23.45], [5.02, -4.46, 23.68], [7.93, -0.39, 23.56], [7.87, -4.44, 23.73], [10.82, -0.41, 23.74], [10.77, -4.47, 23.66], [2.26, -0.44, 23.71], [2.19, -4.51, 23.53], [6.24, -4.15, 1.26], [6.24, -0.09, 1.18], [9.11, -4.15, 1.25], [9.09, -0.1, 1.23], [0.53, -4.16, 1.22], [0.54, -0.11, 1.26], [3.37, -4.17, 1.22], [3.43, -0.11, 1.22], [6.26, -2.19, 3.31], [6.25, -6.23, 3.29], [9.11, -2.18, 3.3], [9.1, -6.23, 3.3], [0.5, -2.19, 3.29], [0.51, -6.23, 3.28], [3.38, -2.19, 3.31], [3.38, -6.24, 3.28], [6.28, -8.31, 5.28], [6.24, -4.27, 5.34], [9.07, -8.31, 5.3], [9.12, -4.26, 5.36], [0.47, -8.31, 5.28], [0.48, -4.26, 5.3], [3.38, -0.22, 5.27], [3.35, -4.26, 5.28], [6.22, -6.33, 7.32], [6.26, -2.29, 7.34], [9.06, -6.34, 7.4], [9.12, -2.29, 7.4], [0.51, -6.3, 7.34], [0.5, -2.35, 7.39], [3.33, -6.34, 7.22], [3.34, -2.29, 7.26], [6.1, -4.3, 9.38], [6.1, -8.39, 9.37], [9.06, -4.4, 9.41], [9.18, -8.38, 9.43], [2.04, -0.48, 11.27], [0.43, -8.47, 9.19], [3.16, -4.39, 9.38], [3.43, -8.38, 9.09], [6.3, -2.19, 11.36], [5.64, -6.27, 11.29], [9.18, -2.38, 11.38], [8.88, -6.42, 11.38], [1.26, -5.83, 11.33], [0.7, -2.96, 11.28], [8.33, -7.31, 13.09], [5.22, -6.58, 13.11], [1.98, -5.82, 13.12], [10.36, -5.1, 13.3], [7.28, -4.39, 13.29], [4.14, -3.66, 13.17], [0.99, -2.87, 13.14], [9.35, -2.18, 13.24], [6.23, -1.51, 13.19], [3.04, -0.66, 12.98], [11.41, -8.06, 13.26], [10.07, -6.88, 13.8], [6.95, -6.14, 13.78], [3.77, -5.41, 13.64], [0.64, -4.62, 13.78], [8.99, -3.94, 13.81], [5.86, -3.27, 13.8], [2.77, -2.46, 13.64], [11.07, -1.7, 13.78], [7.98, -0.98, 13.73], [4.84, -0.26, 13.62], [1.68, -7.56, 13.76], [10.03, -6.92, 15.68], [6.91, -6.2, 15.66], [3.78, -5.46, 15.58], [0.67, -4.7, 15.67], [8.99, -3.96, 15.71], [5.86, -3.25, 15.68], [2.74, -2.49, 15.57], [11.08, -1.76, 15.67], [7.95, -1.01, 15.64], [4.81, -0.29, 15.55], [1.71, -7.65, 15.63], [8.29, -7.37, 16.26], [5.15, -6.64, 16.18], [2.05, -5.9, 16.22], [10.37, -5.15, 16.24], [7.24, -4.43, 16.24], [4.1, -3.7, 16.18], [1.01, -2.94, 16.23], [9.32, -2.21, 16.24], [6.19, -1.48, 16.18], [3.08, -0.75, 16.19], [11.41, -8.1, 16.24], [8.27, -7.36, 18.14], [5.14, -6.64, 18.09], [2.03, -5.91, 18.1], [10.35, -5.16, 18.13], [7.21, -4.43, 18.13], [4.09, -3.69, 18.1], [1.0, -2.95, 18.12], [9.31, -2.2, 18.14], [6.17, -1.48, 18.09], [3.06, -0.75, 18.09], [11.4, -8.1, 18.13], [10.02, -6.91, 18.74], [6.88, -6.18, 18.71], [3.76, -5.45, 18.67], [0.64, -4.72, 18.67], [8.96, -3.98, 18.69], [5.84, -3.24, 18.7], [2.74, -2.5, 18.71], [11.07, -1.76, 18.7], [7.92, -1.02, 18.67], [4.79, -0.3, 18.66], [1.69, -7.66, 18.72], [4.82, -6.16, 1.27], [4.82, -2.15, 1.32], [7.66, -6.16, 1.3], [7.65, -2.12, 1.29], [10.54, -6.18, 1.3], [10.56, -2.12, 1.29], [1.97, -6.21, 1.27], [1.99, -2.13, 1.31], [4.82, -4.2, 3.3], [4.83, -0.16, 3.24], [7.68, -4.21, 3.32], [7.67, -0.15, 3.24], [10.53, -4.22, 3.28], [10.52, -0.15, 3.26], [1.94, -4.21, 3.25], [1.95, -0.16, 3.28], [4.84, -2.25, 5.3], [4.83, -6.28, 5.28], [7.7, -2.26, 5.33], [7.68, -6.27, 5.31], [10.51, -2.23, 5.34], [10.5, -6.29, 5.32], [1.89, -2.22, 5.31], [1.91, -6.3, 5.27], [4.87, -8.39, 7.23], [4.75, -4.3, 7.33], [7.67, -8.36, 7.4], [7.66, -4.31, 7.4], [10.47, -8.33, 7.28], [10.54, -4.35, 7.43], [1.88, -8.38, 7.25], [1.92, -4.31, 7.26], [4.67, -6.32, 9.2], [4.73, -2.36, 9.22], [7.43, -6.34, 9.45], [7.7, -2.28, 9.44], [10.61, -6.37, 9.36], [10.58, -2.45, 9.47], [1.98, -6.58, 9.28], [2.01, -2.2, 9.44], [4.52, -3.74, 11.26], [7.48, -4.37, 11.31], [7.61, -8.33, 11.18], [10.5, -4.76, 11.32], [11.24, -7.76, 11.33], [0.67, -4.41, 9.41], [4.24, -9.12, 11.13]]}, "notes_on_the_results": {"doubts": ["For the Ni interstitial, at the interface: its route along [001] passes a form with an atom on another element's site, and such routes weren't sought systematically.", "For the Ni interstitial, at the interface: its highest hop along [001] moves 6 atoms at once, by 10.8 Å in all, in a cell only 8.1 Å wide, so its barrier may depend on that width.", "For the Ni interstitial, at the interface: its highest hop along [1-10] moves 4 atoms at once, by 6.3 Å in all, in a cell only 8.1 Å wide, so its barrier may depend on that width."]}, "run_times": ["search for forms and paths on the learned potential PET-MAD (197 atoms): 3,965 s on 16 vCPUs (Intel Xeon).", "r²SCAN relaxations of forms, paths and saddles in the DFT code, 39 runs (129 to 197 atoms): 116 to 12,334 s each on 8 vCPUs (AMD EPYC, AMD EPYC 9755, Intel Xeon, Intel Xeon 6975P-C).", "search for forms and paths on the learned potential PET-MAD, 18 runs (129 to 197 atoms): 2 to 4,826 s each on 8 vCPUs (AMD EPYC, Intel Xeon).", "r²SCAN single point, with a search for lower electronic states, in the DFT code, 20 runs (196 to 197 atoms): 44 to 78 s each on one H100.", "PBEsol stresses of the perfect crystal, for its lattice, in the DFT code (2 atoms): 5 s on 16 vCPUs (AMD EPYC).", "PBEsol single point, with a search for lower electronic states, in the DFT code, 4 runs (197 atoms): 25 to 29 s each on one H100.", "RPBE stresses of the perfect crystal, for its lattice, in the DFT code (2 atoms): 7 s on 16 vCPUs (AMD EPYC).", "RPBE single point, with a search for lower electronic states, in the DFT code, 4 runs (197 atoms): 24 to 25 s each on one H100.", "PBEsol single point, with a search for lower electronic states, in the DFT code (196 atoms): 312 s on 16 vCPUs (Intel Xeon).", "RPBE single point, with a search for lower electronic states, in the DFT code (196 atoms): 473 s on 16 vCPUs (Intel Xeon).", "r²SCAN single point, with a search for lower electronic states, in the DFT code, 4 runs (128 to 129 atoms): 31 to 49 s each on one H200.", "PBEsol single point, with a search for lower electronic states, in the DFT code, 3 runs (128 to 129 atoms): 17 to 32 s each on one H200.", "RPBE single point, with a search for lower electronic states, in the DFT code, 3 runs (128 to 129 atoms): 19 to 22 s each on one H200."]}